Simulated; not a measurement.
{"material": "amorphous Si₄₉Al₄₃Ta₈ oxynitride with 30% N", "family": "silicate, aluminate and oxynitride glasses", "design": {"Al": 43, "Mg": 0, "Sr": 0, "La": 0, "Y": 0, "Sc": 0, "Ta": 8, "Ti": 0, "nitrogen": 30}, "nominal_atomic_percent": {"Si": 18.94, "Al": 16.62, "Ta": 3.09, "O": 42.94, "N": 18.4}, "method": "One small cell of this glass, which a learned potential quenched from the melt. r²SCAN in the DFT code relaxed the atoms without spin, in a cell whose volume the potential had set, and HSE06 was run on the result. A gap lies between a cell's highest filled and lowest empty levels at Γ, so tail and defect states count. The formation energy is from the elements' crystals and O₂ and N₂ molecules, with no correction. The quench is many orders of magnitude faster than any real melt's, and the glass has no hydrogen or pores, so a deposited film may be denser or lighter. This composition may crystallise, unmix or lose nitrogen when it is really melted.", "check_against_measurements": "None of these values has been checked against measurements.", "atoms_in_the_cell": {"Al": 14, "N": 15, "O": 36, "Si": 15, "Ta": 3}, "shows_crystalline_order": false, "formation_energy_ev_per_atom": -2.389, "r2scan_gap_ev": 3.674, "hse06_gap_ev": 4.608, "relaxation": {"converged": true, "steps": 8, "energy_change_ev": -0.115, "largest_force_left_ev_per_angstrom": 0.031}, "structure_from_the_learned_potential": {"cubic_cell_side_angstrom": 10.128, "positions_angstrom": {"Al": [[7.514, 7.133, 4.554], [4.873, 6.348, 5.2], [3.577, 6.87, 0.362], [0.356, 7.956, 3.8], [7.851, 9.851, 6.204], [9.769, 7.649, 6.858], [0.365, 4.651, 7.455], [4.746, 2.389, 9.254], [7.609, 0.58, 0.496], [9.271, 10.108, 8.544], [3.592, 1.854, 6.713], [5.957, 5.209, 9.81], [2.458, 2.902, 1.471], [3.933, 7.842, 7.637]], "N": [[8.178, 0.973, 2.196], [8.301, 8.598, 7.501], [9.765, 2.161, 4.2], [8.848, 6.354, 0.741], [9.417, 8.564, 2.482], [4.205, 5.508, 9.472], [8.604, 1.717, 9.432], [9.041, 4.157, 9.104], [9.338, 7.263, 5.125], [8.823, 3.581, 1.723], [7.106, 6.18, 8.677], [5.545, 8.484, 8.202], [2.171, 0.925, 5.992], [8.245, 5.615, 3.544], [1.723, 9.096, 4.122]], "O": [[9.737, 6.284, 8.003], [3.823, 2.562, 0.5], [6.851, 8.975, 2.072], [5.85, 7.267, 3.775], [8.576, 9.245, 0.004], [0.608, 7.895, 0.086], [4.48, 9.407, 3.004], [3.446, 6.137, 4.199], [2.912, 8.045, 9.129], [0.887, 6.173, 3.584], [2.558, 1.648, 2.765], [6.543, 7.117, 6.09], [9.293, 0.631, 6.72], [6.581, 5.097, 1.303], [4.798, 2.133, 5.482], [6.097, 0.694, 9.677], [3.907, 3.379, 7.747], [7.593, 3.095, 6.959], [10.055, 4.731, 5.716], [0.6, 2.914, 7.311], [1.94, 5.165, 7.911], [2.3, 9.641, 0.93], [4.962, 7.554, 1.137], [7.218, 2.782, 3.87], [5.703, 4.775, 5.233], [6.295, 3.411, 9.175], [7.725, 9.364, 4.505], [6.547, 0.573, 6.969], [2.514, 6.831, 1.746], [4.293, 0.969, 8.11], [4.111, 6.172, 6.925], [0.973, 2.716, 0.522], [2.458, 4.302, 2.483], [1.143, 8.471, 6.68], [3.628, 8.732, 6.173], [0.871, 10.04, 8.819]], "Si": [[5.662, 0.015, 8.221], [8.604, 2.404, 3.0], [9.655, 5.673, 4.497], [9.568, 3.004, 0.26], [9.331, 8.002, 0.885], [2.458, 5.799, 2.994], [2.183, 9.332, 5.78], [3.509, 5.0, 8.025], [8.668, 5.856, 9.219], [7.813, 3.023, 8.57], [1.659, 8.986, 9.705], [8.089, 5.183, 1.888], [8.127, 9.592, 2.91], [6.884, 7.558, 7.689], [5.481, 8.212, 2.474]], "Ta": [[2.726, 9.989, 2.711], [0.414, 1.813, 5.855], [6.354, 3.118, 5.456]]}}, "structure_relaxed_by_dft": {"cubic_cell_side_angstrom": 10.128, "positions_angstrom": {"Al": [[7.505, 7.106, 4.533], [4.848, 6.365, 5.19], [3.593, 6.876, 0.379], [0.346, 7.96, 3.801], [7.855, 9.848, 6.203], [9.771, 7.66, 6.856], [0.373, 4.658, 7.439], [4.744, 2.369, 9.284], [7.583, 0.57, 0.513], [9.268, 10.118, 8.565], [3.592, 1.854, 6.718], [5.947, 5.218, 9.818], [2.441, 2.882, 1.487], [3.924, 7.826, 7.643]], "N": [[8.211, 0.997, 2.182], [8.298, 8.596, 7.509], [9.837, 2.138, 4.194], [8.841, 6.338, 0.728], [9.379, 8.54, 2.486], [4.189, 5.501, 9.491], [8.589, 1.709, 9.433], [9.03, 4.14, 9.096], [9.317, 7.283, 5.127], [8.843, 3.583, 1.726], [7.103, 6.17, 8.669], [5.538, 8.48, 8.203], [2.205, 0.895, 5.996], [8.249, 5.628, 3.525], [1.715, 9.091, 4.115]], "O": [[9.739, 6.29, 8.005], [3.816, 2.554, 0.52], [6.845, 9.035, 2.044], [5.861, 7.294, 3.744], [8.573, 9.241, 0.005], [0.601, 7.88, 0.098], [4.473, 9.413, 2.986], [3.433, 6.128, 4.199], [2.904, 8.054, 9.141], [0.872, 6.186, 3.575], [2.544, 1.624, 2.791], [6.529, 7.129, 6.078], [9.296, 0.623, 6.736], [6.584, 5.076, 1.297], [4.812, 2.145, 5.497], [6.074, 0.694, 9.692], [3.907, 3.385, 7.75], [7.553, 3.109, 6.957], [10.034, 4.765, 5.717], [0.67, 2.94, 7.257], [1.936, 5.182, 7.932], [2.276, 9.664, 0.923], [5.0, 7.57, 1.107], [7.266, 2.756, 3.906], [5.733, 4.818, 5.199], [6.282, 3.4, 9.2], [7.741, 9.425, 4.501], [6.576, 0.575, 7.003], [2.548, 6.845, 1.766], [4.294, 0.965, 8.116], [4.105, 6.159, 6.929], [0.972, 2.683, 0.497], [2.406, 4.303, 2.468], [1.164, 8.454, 6.687], [3.647, 8.69, 6.151], [0.868, 10.041, 8.83]], "Si": [[5.662, 0.018, 8.23], [8.659, 2.408, 3.014], [9.651, 5.696, 4.499], [9.569, 2.993, 0.255], [9.319, 7.982, 0.888], [2.441, 5.791, 2.988], [2.198, 9.311, 5.768], [3.501, 4.996, 8.042], [8.669, 5.84, 9.207], [7.785, 3.023, 8.569], [1.646, 8.981, 9.713], [8.087, 5.169, 1.879], [8.126, 9.62, 2.915], [6.878, 7.549, 7.689], [5.486, 8.241, 2.448]], "Ta": [[2.715, 9.971, 2.697], [0.435, 1.768, 5.868], [6.345, 3.15, 5.443]]}}, "run_times": ["a learned potential's quench at 7 K/ps in LAMMPS, 4 melts to a run, 4 runs (398 to 401 atoms): 4,377 to 4,471 s each on 4 vCPUs (AMD EPYC).", "a learned potential's quench of 6 small cells in LAMMPS (80 atoms): 248 s on 4 vCPUs (AMD EPYC).", "r²SCAN relaxation, 6 runs (78 to 83 atoms): 32 to 71 s each on 16 vCPUs (AMD EPYC, Intel Xeon).", "r²SCAN single point, 6 runs (78 to 83 atoms): 8 to 21 s each on 16 vCPUs (Intel Xeon).", "HSE06 single point, 6 runs (78 to 83 atoms): 16 to 36 s each on 16 vCPUs (AMD EPYC, Intel Xeon)."]}